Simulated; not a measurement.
{"series": "Ordered monolayers: R = octyl; Ge(100)-(2×1), with one H on each dimer atom; 3.13 molecules per nm²", "what_changes": "the head", "about": "These values are gathered from the members' own records, and the series may have further members that aren't given here. A pair of members is compared in the methods that have both. The methods disagree on it if two put it in opposite orders, each by more than any stated margin, and it's otherwise too close to tell if one is within that margin. Signs are counted likewise. A percentage is null where the mean size is within the margin. Agreement between methods doesn't show that they're right.", "quantities": [{"quantity": "the energy of the equation, per molecule, in eV", "methods_and_checks": ["Plane-wave PAW DFT in VASP 6.6.1, at 0 K with no vibrations. rev-vdW-DF2 relaxed the structures, and r²SCAN+rVV10, optB88-vdW and BEEF-vdW are single points on those. These calculations missed our marks against measured monolayers, as their changes of work function are off by 69 to 87%, mostly too negative, and their energies are unchecked. A second, harder search of 55 random layers found a packing over 0.1 eV lower for 3 of them, by up to 0.3 eV (16%). It moved their changes of work function, which depend strongly on the packing, by about 0.14 eV (12%) on average, and by up to 1.6 eV."], "members": [{"member": "Ge–H* + R–CH=CH₂ → Ge–CH₂CH₂R*", "rev-vdW-DF2": -1.97, "r²SCAN+rVV10": -2.09, "optB88-vdW": -2.26, "BEEF-vdW": -1.62}, {"member": "Ge–H* + R–C≡CH → Ge–CH=CHR*", "rev-vdW-DF2": -2.49, "r²SCAN+rVV10": -2.61, "optB88-vdW": -2.76, "BEEF-vdW": -2.19}], "agreement": {"margin": 0.1, "all methods": {"on_each_member's_sign": {"agree": 2, "disagree": 0}, "on_each_pair's_order": {"agree": 1, "disagree": 0}}, "r²SCAN+rVV10 against rev-vdW-DF2": {"on_each_member's_sign": {"agree": 2, "disagree": 0}, "on_each_pair's_order": {"agree": 1, "disagree": 0}, "mean_difference": -0.12, "mean_absolute_difference_as_percent_of_the_mean_size": 5.4, "mean_absolute_difference_in_changes_between_members_as_percent_of_their_mean_size": 0.0}, "optB88-vdW against rev-vdW-DF2": {"on_each_member's_sign": {"agree": 2, "disagree": 0}, "on_each_pair's_order": {"agree": 1, "disagree": 0}, "mean_difference": -0.28, "mean_absolute_difference_as_percent_of_the_mean_size": 12.6, "mean_absolute_difference_in_changes_between_members_as_percent_of_their_mean_size": 3.8}, "BEEF-vdW against rev-vdW-DF2": {"on_each_member's_sign": {"agree": 2, "disagree": 0}, "on_each_pair's_order": {"agree": 1, "disagree": 0}, "mean_difference": 0.325, "mean_absolute_difference_as_percent_of_the_mean_size": 14.6, "mean_absolute_difference_in_changes_between_members_as_percent_of_their_mean_size": 9.6}}}, {"quantity": "the change of work function, in eV", "methods_and_checks": ["Plane-wave PAW DFT in VASP 6.6.1, at 0 K with no vibrations. rev-vdW-DF2 relaxed the structures, and r²SCAN+rVV10, optB88-vdW and BEEF-vdW are single points on those. These calculations missed our marks against measured monolayers, as their changes of work function are off by 69 to 87%, mostly too negative, and their energies are unchecked. A second, harder search of 55 random layers found a packing over 0.1 eV lower for 3 of them, by up to 0.3 eV (16%). It moved their changes of work function, which depend strongly on the packing, by about 0.14 eV (12%) on average, and by up to 1.6 eV."], "members": [{"member": "Ge–H* + R–CH=CH₂ → Ge–CH₂CH₂R*", "rev-vdW-DF2": -0.67, "r²SCAN+rVV10": -0.67, "optB88-vdW": -0.68, "BEEF-vdW": -0.69}, {"member": "Ge–H* + R–C≡CH → Ge–CH=CHR*", "rev-vdW-DF2": -0.77, "r²SCAN+rVV10": -0.78, "optB88-vdW": -0.78, "BEEF-vdW": -0.79}], "agreement": {"margin": 0.3, "all methods": {"on_each_member's_sign": {"agree": 2, "disagree": 0}, "on_each_pair's_order": {"agree": 0, "disagree": 0, "too_close_to_tell": 1}}, "r²SCAN+rVV10 against rev-vdW-DF2": {"on_each_member's_sign": {"agree": 2, "disagree": 0}, "on_each_pair's_order": {"agree": 0, "disagree": 0, "too_close_to_tell": 1}, "mean_difference": -0.005, "mean_absolute_difference_as_percent_of_the_mean_size": 0.7, "mean_absolute_difference_in_changes_between_members_as_percent_of_their_mean_size": null}, "optB88-vdW against rev-vdW-DF2": {"on_each_member's_sign": {"agree": 2, "disagree": 0}, "on_each_pair's_order": {"agree": 0, "disagree": 0, "too_close_to_tell": 1}, "mean_difference": -0.01, "mean_absolute_difference_as_percent_of_the_mean_size": 1.4, "mean_absolute_difference_in_changes_between_members_as_percent_of_their_mean_size": null}, "BEEF-vdW against rev-vdW-DF2": {"on_each_member's_sign": {"agree": 2, "disagree": 0}, "on_each_pair's_order": {"agree": 0, "disagree": 0, "too_close_to_tell": 1}, "mean_difference": -0.02, "mean_absolute_difference_as_percent_of_the_mean_size": 2.8, "mean_absolute_difference_in_changes_between_members_as_percent_of_their_mean_size": null}}}]}